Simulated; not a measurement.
{"reaction": "Ru(C2H5)Cp(CO)2 + SiF(OSiH3)3 → Ru(C2H5)F(CO)2 + Si(OSiH3)3(cyclo[CHCHCHCHCH])", "site": "SiF(OSiH3)3 stands for a fluoride. The surface is silica.", "what": "Exchange. It breaks Ru–C and Si–F, and makes Ru–F and Si–C.", "abbreviations": {"Cp": "cyclopentadienyl, C5H5"}, "about": "In area-selective deposition, unwanted growth often starts at a few sites or flaws of the surface that should stay bare. This is one first reaction at such a site, of a precursor, a fragment of one, an inhibitor, a co-reactant or a by-product. The second reactant is a small molecule that stands for one site of a surface, and its other groups only cap the bonds that would go on into the solid. It's free in the gas, so it lacks the solid's stiffness, crowding and neighbouring sites, and a cap that bends round and binds can set a value or a trend. Each molecule is taken as a monomer, though some dimerise, as many of Al's do. The entropies and rates are those of two free molecules, so they don't give a chance of sticking to a surface. The reaction was listed by rule, so the same pair may react faster in another way, and its molecules may never have been made. A complex may be held by a cap, and needn't be the lowest. Formulas show which atoms were joined at the start, and no multiple bonds.", "method": {"program": "PySCF 2.15.1, in Gaussian basis sets with density fitting. Elements beyond Kr have scalar-relativistic core potentials, and lighter ones no relativity.", "search": "The learned potential OrbMol-v2 searched each molecule's shapes, conformers and spins. It sought the path from random guesses with the bonds half made, and by drawing the free molecules together, and followed each saddle down on both sides. Isomers of one complex are taken to interconvert freely.", "structures": "The lowest few forms of each molecule and the lowest path's saddles were relaxed in ωB97X-D3(BJ), in def2-TZVP with def2-SVP on C and H. So were that path's intermediates, and the reactants' complex and the deepest one where the potential binds them by over 34 kJ/mol, in one whole spin. That functional also gave the harmonic vibrations (by finite differences), the dipoles, the Mayer bond orders and the Hirshfeld charges, whose free atoms are spherical, spin-restricted Hartree–Fock ones. A structure that is marked as repeated is ωB97X-V's instead, as are its vibrations.", "energies": "Single points on those structures in def2-TZVPD, with no counterpoise correction. ωB97M-V is the main method, and each molecule has the spin that is lowest in it. Open shells are unrestricted, and so is a singlet saddle, pair's complex or molecule with a partly filled d shell, where ωB97X-D3(BJ) finds that lower. Those states were tested for stability only in that functional, from which the others start. The d⁰ molecules of Cr, Ru and Os were tested too, unless a doubt says otherwise, but are taken as open shells only where all four functionals prefer that by 8 kJ/mol or more, since exact exchange favours it. Other singlet molecules are restricted and untested. r²SCAN has no exact exchange, and usually puts barriers too low. Spin–orbit coupling is left out, but for the levels of free O, OH and halogen atoms, which are from separate first-order PBE0 runs in our DFT code.", "thermal_terms": "Ideal gases at 1 bar, of rigid rotors with unscaled harmonic vibrations, each in one conformer. The entropy of modes under about 100 cm⁻¹ is damped by Grimme's formula. All the methods share these terms.", "rates": "Transition-state theory from the free reactants over each saddle, with Eckart's tunnelling. That is in series with their meeting, as hard spheres 5 Å across, and with the products' parting, by detailed balance with such a meeting (or for a single product, with its falling apart at kT/h). They're forward rates, in the limit of high pressure, with any complex in a steady state. An error of 10 kJ/mol changes one eightfold at 300 °C. The shared entropies' error can be tenfold too, and isn't in the spread."}, "known_errors": ["Against measurements on small molecules, ωB97M-V missed three of our five marks. Its reaction enthalpies are off by 7 kJ/mol on average (8%) in 27 cases with no transition metal, which passed, and by 20 (24%) in 14 with one, which missed. Its 16 rates of abstraction are off threefold on average, which passed. Its 12 other rates are off twentyfold, and their changes between like cases by 106%, which missed. The worst are its only two of transition metals: Ti(NMe2)4 with NH3 is ten million times too slow, for no known reason, and Fe(CO)4 with H2, which changes spin, 20,000 times too fast. Its 20 activation energies are off by 7 kJ/mol (42%), which missed. In that order CCSD(T), which lacks that Ti case, is off by 6%, 16%, elevenfold, eightfold and 21%. Four more cases have no calculated rate. Nearly all the rates are of silanes and germanes, and none is of Mo, W, Ru, Rh or Ir, nor of an exchange between centres, a silylation, an addition to an oxo or a transfer of O.", "In 47 random cases with a rate, most of them small, a separate search from other random starts gave one over ten times higher in 1 (2%), by 300,000 times, and over ten times lower in 2.", "DFT refines only the potential's lowest saddle for a stage, unless that fails. ", "No site's model was checked against a measurement on a surface. So a small difference between two sites may be chance."], "molecules": {"Ru(C2H5)Cp(CO)2": {"spin": "singlet", "reacting_bonds": ["Ru–C 2.25 Å, order 0.38; summed over that group's 5 donor atoms, 1.82"], "charges_e": ["Ru +0.33"], "dipole_D": 2.94, "symmetry_number": 1}, "SiF(OSiH3)3": {"spin": "singlet", "reacting_bonds": ["Si–F 1.58 Å, order 1.22"], "charges_e": ["Si +0.63"], "dipole_D": 2.32, "symmetry_number": 3}, "Ru(C2H5)F(CO)2": {"spin": "singlet", "reacting_bonds": ["Ru–F 1.94 Å, order 0.63"], "charges_e": ["Ru +0.41"], "dipole_D": 3.13, "symmetry_number": 1}, "Si(OSiH3)3(cyclo[CHCHCHCHCH])": {"spin": "singlet", "reacting_bonds": ["Si–C 1.87 Å, order 0.98"], "charges_e": ["Si +0.56"], "dipole_D": 0.71, "symmetry_number": 1}}, "reaction_enthalpy_at_298_K_kJ_mol": {"ωB97M-V": 278.0, "PW6B95-D3(BJ)": 271.2, "PBE0-D3(BJ)": 264.3, "r²SCAN-D4": 255.3, "range": "22.7 kJ/mol, 8% of their mean size", "signs": "agree"}, "of_which_zero_point_kJ_mol": -5.5, "reaction_entropy_at_298_K_J_mol_K": 15.0, "ωB97M-V_reaction_free_energy_at_1_bar_kJ_mol": {"100 °C": 272.1, "200 °C": 270.1, "300 °C": 268.0, "400 °C": 265.7}, "paths": [{"whole_spin": "singlet", "tries": 348, "path": "The lowest found. A lower one may exist.", "stages": [{"repeated": "So it was repeated in ωB97X-V, which gave any structure and vibrations here. ", "saddle_between": "the reactants' complex and an intermediate with both the old and the new bonds, by descents in DFT", "imaginary_mode_cm-1": "182i", "enthalpy_over_the_free_reactants_at_298_K_kJ_mol": {"ωB97M-V": 202.8, "PW6B95-D3(BJ)": 198.0, "PBE0-D3(BJ)": 199.7, "r²SCAN-D4": 180.3, "range": "22.5 kJ/mol, 12% of their mean size", "signs": "agree"}, "of_which_zero_point_kJ_mol": -2.6, "entropy_at_298_K_J_mol_K": -212.1, "parting": ["Ru–C 2.38 Å, order 0.29; summed over that group's 5 donor atoms, 0.92", "Si–F 1.71 Å, order 0.77"], "forming": ["Ru–F 2.18 Å, order 0.18", "Si–C 2.41 Å, order 0.35"], "charge_on_the_first_reactants_atoms_e": 0.14, "structure_Å": "Ru 0.00 0.00 0.00; C 2.07 0.24 0.16; H 2.42 1.19 -0.28; H 2.25 0.32 1.25; C 2.87 -0.92 -0.42; H 2.63 -1.88 0.07; H 2.70 -1.05 -1.50; H 3.95 -0.74 -0.28; C -0.14 -2.18 1.95; H 0.74 -2.72 2.30; C -0.42 -0.82 2.19; H 0.15 -0.17 2.86; C -1.70 -0.52 1.59; H -2.28 0.39 1.73; C -2.18 -1.70 0.99; H -3.15 -1.81 0.50; C -1.22 -2.75 1.21; H -1.40 -3.82 1.16; C 0.17 0.58 -1.76; O 0.28 0.95 -2.84; C -0.18 1.73 0.56; O -0.26 2.82 0.91; F 0.26 -2.01 -0.78; Si -1.06 -3.02 -1.18; O -1.51 -2.00 -2.38; Si -2.94 -1.78 -3.17; H -3.99 -1.31 -2.23; H -2.71 -0.75 -4.21; H -3.39 -3.04 -3.82; O -0.12 -4.30 -1.56; Si 1.49 -4.65 -1.65; H 2.17 -3.72 -2.59; H 1.61 -6.04 -2.13; H 2.11 -4.53 -0.30; O -2.51 -3.79 -0.95; Si -2.96 -5.37 -0.85; H -4.42 -5.39 -0.56; H -2.23 -6.04 0.27; H -2.69 -6.09 -2.12"}], "lowest_complexes_found": [{"what": "the reactants' complex", "enthalpy_over_the_free_reactants_at_298_K_kJ_mol": {"ωB97M-V": -24.8, "PW6B95-D3(BJ)": -29.0, "PBE0-D3(BJ)": -25.7, "r²SCAN-D4": -24.8, "range": "4.2 kJ/mol, 16% of their mean size", "signs": "agree"}, "entropy_at_298_K_J_mol_K": -184.7, "parting": ["Ru–C 2.25 Å, order 0.38; summed over that group's 5 donor atoms, 1.83", "Si–F 1.59 Å, order 1.18"], "forming": ["Ru–F 4.30 Å, order 0.00", "Si–C 4.00 Å, order 0.00"], "charge_on_the_first_reactants_atoms_e": 0.04}]}], "rates": {"°C": [100, 200, 300, 400], "log10_rate_constant_cm3_per_molecule_and_s": {"ωB97M-V": [-47.8, -39.9, -35.7, -32.8], "PW6B95-D3(BJ)": [-46.8, -39.3, -35.3, -32.5], "PBE0-D3(BJ)": [-46.0, -39.4, -35.4, -32.6], "r²SCAN-D4": [-44.6, -37.4, -33.7, -31.1], "range": [3.2, 2.5, 2.0, 1.7]}, "ωB97M-V_log10_chance_per_collision": [-38.1, -30.3, -26.1, -23.3], "ωB97M-V_limited_at_300_°C_by": "a saddle", "ωB97M-V_tunnelling_factor_at_the_highest_saddle": [1.0, 1.0, 1.0, 1.0]}, "doubts": ["Some of these results are doubtful; see the notes after them."], "notes_on_the_results": {"doubts": ["In DFT the singlet path stops at an intermediate, and the rest of the way wasn't followed, so a higher saddle may have been missed."]}, "run_times": ["search over shapes, conformers and spins, with the learned potential OrbMol-v2, 3 runs (13 to 22 atoms): 35 to 219 s each on 4 vCPUs (AMD EPYC, Intel Xeon).", "ωB97X-D3(BJ) relaxations and vibrations, and single points in four functionals, in PySCF, 2 runs (13 to 22 atoms): 1,101 to 4,046 s each on 8 vCPUs (AMD EPYC, Intel Xeon).", "ωB97X-D3(BJ) relaxations and vibrations, and single points in four functionals, in PySCF, 2 runs (17 to 26 atoms): 857 to 2,479 s each on 16 vCPUs (AMD EPYC).", "search over shapes, conformers and spins, with the learned potential OrbMol-v2 (26 atoms): 172 s on 16 vCPUs (AMD EPYC).", "search for a reaction's path, with the learned potential OrbMol-v2, 2 runs (39 atoms): 5,717 to 7,686 s each on 16 vCPUs (AMD EPYC).", "ωB97X-D3(BJ) saddle search and vibrations, and single points in four functionals, in PySCF (39 atoms): 29,409 s on 32 vCPUs (AMD EPYC).", "a repeat in ωB97X-V in PySCF, with no result as it passed its time limit: 60,004 s on 32 vCPUs (AMD EPYC).", "ωB97X-V saddle search and vibrations, and single points in four functionals, in PySCF (39 atoms): 42,785 s on 60 vCPUs (Intel Xeon).", "ωB97X-D3(BJ) relaxation of a complex, its vibrations, and single points in four functionals, in PySCF (39 atoms): 22,103 s on 32 vCPUs (AMD EPYC)."]}